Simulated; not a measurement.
{"series": "Pairs of S on a site of N with a defect on a site of N in wurtzite AlN, at the charge +2", "what_changes": "the partner", "about": "These values are gathered from the members' own records, and the series may have further members that aren't given here. A pair of members is compared in the methods that have both. The methods disagree on it if two put it in opposite orders, each by more than any stated margin, and it's otherwise too close to tell if one is within that margin. Signs are counted likewise. A percentage is null where the mean size is within the margin. Agreement between methods doesn't show that they're right.", "quantities": [{"quantity": "the relaxation volume with the Fermi level tied to the conduction band's edge, in Å³", "methods_and_checks": ["Plane-wave PAW DFT, from supercells' stresses, with each method on its own lattice. Against measurements, and as a share of their mean size, HSE06 missed the volumes of 12 dopants in Si, Ge, GaAs and diamond by 20% on average, the pressure shifts of 16 levels in Si, Ge, GaAs and InP by 19%, and the traceless dipoles of 6 defects in Si and diamond by 26%, with every clear sign right. Most of those levels' shifts are largely the band's own. No other host was checked, and so no oxide or nitride."], "members": [{"member": "C on a site of N", "note": "In the search this pair lay above its separated parts at every Fermi level, so it isn't bound, and would last only while they can't move.", "HSE06": 27.7, "DD-r²SCAN": 27.7, "r²SCAN": 27.8}, {"member": "O on a site of N", "note": "In the search this pair lay above its separated parts at every Fermi level, so it isn't bound, and would last only while they can't move.", "HSE06": 25.5, "DD-r²SCAN": 25.4, "r²SCAN": 25.5}], "agreement": {"margin": 0.7, "all methods": {"on_each_member's_sign": {"agree": 2, "disagree": 0}, "on_each_pair's_order": {"agree": 1, "disagree": 0}}, "DD-r²SCAN against HSE06": {"on_each_member's_sign": {"agree": 2, "disagree": 0}, "on_each_pair's_order": {"agree": 1, "disagree": 0}, "mean_difference": -0.05, "mean_absolute_difference_as_percent_of_the_mean_size": 0.2, "mean_absolute_difference_in_changes_between_members_as_percent_of_their_mean_size": 4.5}, "r²SCAN against HSE06": {"on_each_member's_sign": {"agree": 2, "disagree": 0}, "on_each_pair's_order": {"agree": 1, "disagree": 0}, "mean_difference": 0.05, "mean_absolute_difference_as_percent_of_the_mean_size": 0.2, "mean_absolute_difference_in_changes_between_members_as_percent_of_their_mean_size": 4.5}}}]}